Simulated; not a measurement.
{"formula": "La2Rh12Si7", "space_group": "P-6", "property": "orbital make-up of the electronic states", "method": {"name": "r²SCAN, with Löwdin's projections of the states", "program": "our DFT code", "known_error": "In our tests on 61 crystals, our DFT code and VASP agreed within 0.05 eV on a centre and 1 point on a share nine times in ten, but another choice of orbitals often changes a share by 10 to 60% of itself, and typically moves a centre by 0.1 eV, or by 0.3 for an early metal's d and 0.7 for a metal's p."}, "notes": ["Our DFT code projects the states on free atoms' orbitals, made orthogonal by Löwdin's method, and our own script averages over energy, so counts and shares are approximate.", "A shell's centre is the mean energy of the middle 80% of its filled states, over all its element's atoms, and its marks are the means around their 10% and 90% points. Its count includes its share of the bonds, so a formally empty shell has one too.", "Energies are from the Fermi level, and states are counted down to −12 eV, or −17 for La 5d and Si 3p. A shell may have gaps between its marks, so its centre is a mean and needn't be a level. Weight in a distant band can pull a mark far out, and the centre too.", "Densities of states are of both spins, and are converged to about 5%, except beside narrow peaks and in dips. Those at the Fermi level are averaged over about 0.1 eV, so beside a steep edge they take in its tail.", "The rest of the states lies in shells that aren't named, such as most elements' outer s, or in no orbital, as between the atoms. Most metals' empty p shells aren't projected on, so their neighbours' counts and shares take in part of that weight.", "The d shell of La is wide enough to take in part of the neighbours' states, so its weight in the filled states and at the Fermi level can be too high.", "The f shell of La is empty in the free atom, so its count is mixed in from other states, and its weight in the filled states and at the Fermi level depends much on the projection."], "structure": {"cell": {"a": 9.758, "c": 3.86}, "sites": [["La", "1a", 0, 0, 0], ["La", "1d", "1/3", "2/3", 0.5], ["Rh", "3j", 0.1094, 0.3986, 0], ["Rh", "3j", 0.3956, 0.2082, 0], ["Rh", "3k", 0.0483, 0.7731, 0.5], ["Rh", "3k", 0.5351, 0.0892, 0.5], ["Si", "1e", "2/3", "1/3", 0], ["Si", "3j", 0.0591, 0.6214, 0], ["Si", "3k", 0.2736, 0.0403, 0.5]], "relaxed_in": "r²SCAN", "starting_structure": "a guess, made by putting other elements into another crystal's structure, and relaxing or resizing it with learned potentials"}, "values": {"filled_shells": {"La 5d": {"electrons_per_atom": 2.2, "centre_eV": -3.0, "lower_mark_eV": -7.6, "upper_mark_eV": -0.6}, "La 4f": {"electrons_per_atom": 0.2, "centre_eV": -2.08, "lower_mark_eV": -5.1, "upper_mark_eV": -0.5}, "Rh 4d": {"electrons_per_atom": 8.4, "centre_eV": -2.88, "lower_mark_eV": -5.3, "upper_mark_eV": -1.0}, "Si 3p": {"electrons_per_atom": 2.6, "centre_eV": -4.08, "lower_mark_eV": -6.0, "upper_mark_eV": -1.2}}, "states_at_the_fermi_level_per_eV_per_atom": 0.33, "mean_states_per_eV_per_atom_in_ranges_from_the_fermi_level": {"−1.5 to 0 eV": 0.8, "−0.3 to 0 eV": 0.41, "0 to 0.3 eV": 0.27, "0 to 1.5 eV": 0.42}, "shares_at_the_fermi_level_percent": {"Rh 4d": 62, "Si 3p": 18, "La 5d": 8, "La 4f": 1, "the rest": 11}, "states_at_the_fermi_level_per_eV_per_atom_of_its_element": {"La 5d": 0.27, "La 4f": 0.033, "Rh 4d": 0.36, "Si 3p": 0.18}}, "ground_state": {"method": "r²SCAN", "program": "our DFT code", "energy_above_hull_meV_per_atom": 0, "magnetic_order": "none"}, "notes_on_the_results": {"notes": ["Within 1.5 eV of the Fermi level the density of states, per eV and atom and averaged over about 0.1 eV, is highest (1.51) at −1.45 eV. Within 1.5 eV of the Fermi level it is lowest (0.21) at +0.35 eV."]}, "run_times": {"this_property": ["Our DFT code, r²SCAN single point with density of states (21 atoms, 225 k-points, 1,088-point k-mesh for the density of states): 1.7 min on 16 vCPUs (Intel Xeon)."]}}